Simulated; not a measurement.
{"formula": "RbNdBeF6", "space_group": "P2_1/m", "property": "effective masses", "method": {"name": "r²SCAN without spin–orbit coupling or phonons, as the bare bands' conductivity masses, averaged over each edge's carriers at 300 K", "program": "Our DFT code and BoltzTraP2 26.3.1"}, "notes": ["A carrier's mass is the harmonic mean over directions.", "The distance to the next band is the least at one k-point, among the states within 0.1 eV of the edge.", "A density-of-states mass gives the effective density of states at 300 K, and can lie under the conductivity mass where a band isn't parabolic.", "Real 4f levels, which are left out, can lie within the gap, and then take the place of a band edge.", "Coordinates of k are in the reciprocal axes of the conventional cell.", "The remaining notes are on the crystal's structure and ground state.", "Nd is calculated as trivalent, with its 4f electrons held in the core, so their moment and levels are left out. Its PAW file is pslibrary's, regenerated with an added f projector that was set by agreement with VASP.", "The gap in r²SCAN is usually too narrow, but the 4f levels that are left out, above all Pr's and Tb's, can really lie inside a wide gap, and make the real one narrower still."], "caution": "Some of these results are doubtful; see the notes after them.", "structure": {"cell": {"a": 6.482, "b": 6.052, "c": 7.335, "beta": 113.1}, "sites": [["Rb", "2e", 0.0812, 0.25, 0.2191], ["Nd", "2e", 0.3876, 0.25, 0.8175], ["Be", "2e", 0.766, 0.25, 0.5319], ["F", "2e", 0.5597, 0.25, 0.5857], ["F", "2e", 0.9836, 0.25, 0.7248], ["F", "4f", 0.2343, 0.5435, 0.5935], ["F", "4f", 0.3141, 0.5022, 0.0307]], "relaxed_in": "r²SCAN", "starting_structure": "a guess, made by putting other elements into another crystal's structure, and relaxing or resizing it with learned potentials"}, "values": {"electron_mass_mₑ": 0.83, "electron_masses_by_direction_mₑ": {"at 6° from [101]": 0.73, "along b": 0.81, "at 13° from [10−1]": 0.99}, "electron_density_of_states_mass_mₑ": 0.78, "effective_density_of_conduction_states_at_300_K_per_cm3": 1.7e+19, "conduction_bottom_at": "Γ", "distance_to_the_next_conduction_band_eV": 0.24, "hole_mass_mₑ": 14, "hole_masses_by_direction_mₑ": {"along b": 8.5, "at 12° from c": 15, "at 12° from the normal to the bc plane": 40}, "hole_density_of_states_mass_mₑ": 9.7, "effective_density_of_valence_states_at_300_K_per_cm3": 7.6e+20, "valence_top_at": "zone-boundary point k = (0.5, 0, −0.5)", "distance_to_the_next_valence_band_eV": 0.0}, "ground_state": {"method": "r²SCAN", "program": "our DFT code", "energy_above_hull_meV_per_atom": 0, "magnetic_order_without_4f_moments": "none"}, "notes_on_the_results": {"on_the_method": {"known_error": "We have no test on bands as narrow as its holes', whose masses depend strongly on the functional, and whose real carriers often hop as small polarons."}}, "run_times": {"this_property": ["Our DFT code, r²SCAN single point with band energies, 5 runs (18 atoms, 36 k-points): from 9 s (bands at 106 k-points) to 25 s (bands at 320 k-points) on 16 vCPUs (Intel Xeon), summing to 79 s.", "BoltzTraP2, band interpolation and Boltzmann transport (18 atoms, 13 bands, 324 irreducible k-points): 6 s on 4 vCPUs (AMD EPYC).", "Together these used 21 vCPU-minutes."]}}